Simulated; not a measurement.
{"material": "I4/mmm TaNi₂(110) on P-3m1 TiS₂(0001)", "family": "metals on semiconductors and insulators", "design": {"substrate": "TiS2", "film": "TaNi2", "fit": 1}, "method": "One abrupt interface between two stoichiometric slabs in vacuum, at 0 K, with the film strained to the substrate. Indices are on the axes of each space group's standard setting. Each crystal was relaxed beforehand in r²SCAN+rVV10 in VASP. The learned potential PET-MAD ranked its faces and endings, and with D3 chose the arrangement, and but for magnetic metals and some other magnets set the film's thinning and inner displacements and each slab's far face, which DFT holds as they are. r²SCAN+rVV10 in our DFT code (PAW, 480 eV, dipole correction) relaxed up to 6 Å on each side of the interface, and the same atoms of each slab alone, for up to three pairs of endings. The values are those of the pair with the highest work of separation less the cost of its two cuts, which is the potential's less what the bare slabs gain in DFT. Band edges are those of the unstrained bulk crystals in HSE06, plus any spin–orbit shift from r²SCAN in VASP, lined up by the atoms' potentials in each slab's middle, and followed to the interface along any field there.", "check_against_measurements": {"summary": "The barriers were compared with published measurements on 249 pairs, whatever face was measured and with a pair's two barriers related by its measured gap, and were 0.45 eV off for electrons and 0.53 for holes (root mean square), with the largest misses on wide gaps. Their differences between two substrates under one metal beat predicting none, though for electrons only narrowly without the gaps of over 5 eV, but those between two metals on one substrate didn't: they were 0.44 eV off against 0.38, though 70% of those measured at 0.2 eV or more had the right sign. The works were compared with those of 62 pairs, mostly from liquid drops on ceramics or glass and then raised by 28% (the median by which the solid metals' calculated surface energies exceed their liquids' measured surface tensions), and were 0.76 J/m² too high on average, most of all on nitrides, SiC and diamond, and their differences were worse than predicting none (1.04 against 0.54 J/m²). The dipole is unchecked. Where two metals' barriers were calculated to differ by 0.65 eV or more, the measured difference was typically a third of that, so a ranking of metals is the calculation's, and may not hold in real contacts. The 25 electron barriers that were calculated at 0.6 eV or less, with 1.5 eV or more for holes, were 0.5 eV too low on average. About a fifth of the library was added after this comparison: most of its magnets, ordered alloys and semimetals, every crystal of over 24 atoms, and those with Pr, Nd or a noble gas. Eleven electron barriers with those metals, seven of them Cr's, were then 0.77 eV off, or 0.43 without Cr on BN, which was 2.2 eV too low. Three more were stopped unfinished.", "properties": {"electron barrier": {"bar": "missed, with an error in a change of substrate of 0.63 eV, against a bar of 0.40 and 1.31 for predicting no change", "least_change_taken_as_resolved": "0.65 eV"}, "hole barrier": {"bar": "missed, with an error in a change of substrate of 0.80 eV, against a bar of 0.40 and 1.71 for predicting no change", "least_change_taken_as_resolved": "0.8 eV"}}, "failed": {"a barrier's change between two metals on one substrate": "an error of 0.44 eV, against a bar of 0.40 and 0.38 for predicting no change", "work of separation": "an error in a change of 1.04 J/m², against a bar of 0.45 and 0.54 for predicting no change"}}, "known_limit": "Against measurements of liquid metals on crystals with a gap, this method's works of separation did worse than predicting no change. They are those of ideal, clean faces, and can be many times the measured ones, above all on diamond, SiC and nitrides.", "warnings": ["Nothing tests how far the two crystals would react in time, or whether this interface could be grown. Other faces, endings or oxygen contents can give very different values."], "caution": "Some of these results are doubtful; see the notes after them.", "substrate": {"formula": "TiS2", "space_group": "P-3m1", "lattice_lengths_A": [3.412, 3.412, 5.724], "face": "(0001)", "cells_in_the_ending": 1, "outer_planes_before_relaxing": "S, Ti at 1.4 Å, S at 2.8 Å", "on_the_relaxed_bare_face": "each element's outermost atom lies at a depth of 0.0 Å for S and 1.4 Å for Ti", "hse06_gap_eV": 0.61, "r2scan_rvv10_gap_without_spin_orbit_coupling_eV": 0.12, "spin_orbit_coupling_included": false, "bare_ionisation_energy_eV": 6.28, "bare_electron_affinity_eV": 5.67}, "film": {"formula": "TaNi2", "space_group": "I4/mmm", "lattice_lengths_A": [3.135, 3.135, 7.807], "face": "(110)", "cells_in_the_ending": 1, "outer_planes_before_relaxing": "TaNi₂, TaNi₂ at 2.2 Å", "on_the_relaxed_bare_face": "each element's outermost atom lies at a depth of 0.0 Å for Ta and 0.1 Å for Ni", "note": "The lattice lengths are the unstrained crystal's, and the bare levels the strained film's.", "bare_work_function_eV": 4.88}, "fit": "4 cells of TaNi₂(110) on 7 of TiS₂(0001), with [1-11] along [5-4-10], in 70.6 Å² and 156 atoms; the film is strained by +1.8% and +0.1% in the plane and −0.3% along its normal", "values": {"electron_barrier_eV": 0.23, "hole_barrier_eV": 0.38, "work_of_separation_J_per_m2": 2.17, "shortest_distance_across_A": 2.28, "interface_dipole_eV": -1.02}, "standard_errors": {"electron_barrier_eV": 0.2, "hole_barrier_eV": 0.2, "interface_dipole_eV": 0.2}, "definitions": {"electron_barrier_eV": "The substrate's conduction edge less the Fermi level.", "hole_barrier_eV": "The Fermi level less the substrate's valence edge.", "work_of_separation_J_per_m2": "The energy to part the interface into two relaxed slabs, with the film still strained.", "shortest_distance_across_A": "The shortest distance between an atom of the substrate and one of the film.", "interface_dipole_eV": "How far joining raises the film's levels against the substrate's, from where a common vacuum level puts them.", "standard_errors": "Rough allowances for tied endings, a field in a slab, charge in r²SCAN's bands or a semimetal's gap on the k-mesh. They aren't statistical, and leave out the method's own error."}, "search": ["the learned potential PET-MAD, with D3's dispersion, relaxed 32 placings, and has a work of separation of 2.50 J/m² for this one", "TiS₂ ends, before relaxing and in one cell of its face, in S, Ti at 1.4 Å, S at 2.8 Å", "TaNi₂ ends, before relaxing and in one cell of its face, in TaNi₂, TaNi₂ at 2.2 Å"], "other_endings": [], "bonding": "shortest distance across 2.28 Å (Ni–S, the film's atom first); contacts within 1.17 times their covalent radii and 0.7 Å of both atoms' shortest: Ni–S 8.5 per nm² at 2.28–2.36 Å, Ta–S 9.9 per nm² at 2.41–2.63 Å", "structure": {"cell_A": [[-1.706, 8.865, 0.0], [-6.824, -5.91, 0.0], [0.0, 0.0, 46.08]], "symbols": "S Ti S S Ti S S Ti S S Ti S S Ti S S Ti S S Ti S S Ti S S Ti S S Ti S S Ti S S Ti S S Ti S S Ti S S Ti S S Ti S S Ti S S Ti S S Ti S S Ti S S Ti S S Ti S S Ti S S Ti S S Ti S S Ti S S Ti S S Ti S Ta Ni Ni Ta Ni Ni Ta Ni Ni Ta Ni Ni Ta Ni Ni Ta Ni Ni Ta Ni Ni Ta Ni Ni Ta Ni Ni Ta Ni Ni Ta Ni Ni Ta Ni Ni Ta Ni Ni Ta Ni Ni Ta Ni Ni Ta Ni Ni Ta Ni Ni Ta Ni Ni Ta Ni Ni Ta Ni Ni Ta Ni Ni Ta Ni Ni Ta Ni Ni Ta Ni Ni", "substrate_atoms": 84, "positions_from_the_learned_potential_A": [[-3.41, -1.98, 6.54], [-5.12, -2.97, 7.95], [-5.12, -0.99, 9.35], [-3.41, -1.97, 12.26], [-5.12, -2.96, 13.67], [-5.12, -0.98, 15.08], [-3.41, -1.97, 17.99], [-5.12, -2.96, 19.4], [-5.12, -0.98, 20.8], [-3.49, -1.98, 23.66], [-5.16, -2.96, 25.12], [-5.05, -0.98, 26.6], [-5.12, 0.98, 6.54], [-6.83, -0.01, 7.95], [-6.83, 1.97, 9.35], [-5.12, 0.98, 12.26], [-6.82, -0.0, 13.67], [-6.82, 1.97, 15.08], [-5.12, 0.98, 17.99], [-6.82, -0.0, 19.4], [-6.82, 1.97, 20.8], [-5.16, 0.99, 23.69], [-6.81, -0.03, 25.12], [-6.83, 1.99, 26.61], [-1.71, 0.98, 6.54], [-3.42, -0.01, 7.95], [-3.41, 1.97, 9.35], [-1.71, 0.98, 12.26], [-3.41, -0.0, 13.67], [-3.41, 1.97, 15.08], [-1.71, 0.98, 17.99], [-3.41, -0.0, 19.4], [-3.41, 1.97, 20.8], [-1.67, 1.04, 23.67], [-3.4, 0.04, 24.93], [-3.42, 1.93, 26.59], [-3.41, 3.93, 6.54], [-5.12, 2.94, 7.95], [-5.12, 4.92, 9.35], [-3.41, 3.94, 12.26], [-5.12, 2.96, 13.67], [-5.12, 4.93, 15.08], [-3.41, 3.94, 17.99], [-5.12, 2.96, 19.4], [-5.12, 4.93, 20.8], [-3.41, 3.9, 23.7], [-5.12, 2.95, 25.06], [-5.09, 4.94, 26.6], [-6.83, 3.93, 6.54], [-1.71, 8.85, 7.95], [-6.83, -3.94, 9.35], [-6.82, 3.94, 12.26], [0.0, 0.0, 13.67], [-6.82, -3.94, 15.08], [-6.82, 3.94, 17.99], [0.0, 0.0, 19.4], [-6.82, -3.94, 20.8], [-6.8, 3.96, 23.7], [-8.5, 2.92, 24.96], [-6.87, -4.01, 26.63], [-6.83, -1.98, 6.54], [-1.71, 2.94, 7.95], [-1.71, 4.92, 9.35], [-6.82, -1.97, 12.26], [-1.71, 2.96, 13.67], [-1.71, 4.93, 15.08], [-6.82, -1.97, 17.99], [-1.71, 2.96, 19.4], [-1.71, 4.93, 20.8], [-6.83, -1.97, 23.75], [-1.7, 2.98, 25.13], [-1.75, 4.99, 26.61], [-1.71, 6.89, 6.54], [-3.42, 5.9, 7.95], [-1.71, -0.99, 9.35], [-1.71, 6.9, 12.26], [-3.41, 5.91, 13.67], [-1.71, -0.98, 15.08], [-1.71, 6.9, 17.99], [-3.41, 5.91, 19.4], [-1.71, -0.98, 20.8], [-1.68, 6.84, 23.67], [-3.47, 5.89, 24.94], [-1.72, -0.99, 26.33], [-7.03, -3.29, 39.54], [-6.17, -0.8, 39.5], [-1.92, 4.57, 39.5], [-2.34, 3.36, 37.38], [-1.48, 5.85, 37.4], [-6.62, -2.08, 37.39], [-7.02, -3.29, 35.18], [-6.17, -0.83, 35.18], [-1.91, 4.59, 35.18], [-2.43, 3.39, 32.98], [-1.64, 5.88, 32.98], [-6.76, -1.99, 33.0], [-7.02, -3.28, 30.84], [-6.1, -0.81, 30.8], [-1.85, 4.54, 30.77], [-2.51, 3.41, 28.48], [-1.75, 5.88, 28.7], [-6.85, -1.99, 28.82], [-7.88, 1.15, 39.54], [-7.02, 3.63, 39.5], [-1.06, 0.13, 39.5], [-1.49, -1.07, 37.38], [-0.63, 1.41, 37.4], [-7.47, 2.36, 37.39], [-7.88, 1.14, 35.18], [-7.02, 3.61, 35.18], [-1.06, 0.16, 35.18], [-1.58, -1.04, 33.0], [-0.79, 1.45, 33.02], [-7.61, 2.44, 32.97], [-7.87, 1.14, 30.81], [-6.96, 3.62, 30.72], [-0.96, 0.13, 30.84], [-1.68, -1.0, 28.73], [-0.84, 1.46, 28.71], [-7.68, 2.44, 28.65], [-3.62, -0.33, 39.54], [-2.75, 2.15, 39.5], [-5.33, 1.61, 39.5], [-5.75, 0.41, 37.38], [-4.9, 2.89, 37.4], [-3.2, 0.88, 37.39], [-3.61, -0.34, 35.18], [-2.76, 2.13, 35.18], [-5.32, 1.63, 35.18], [-5.84, 0.45, 32.99], [-5.05, 2.92, 32.98], [-3.34, 0.96, 32.99], [-3.64, -0.32, 30.83], [-2.66, 2.11, 30.75], [-5.27, 1.6, 30.75], [-5.97, 0.47, 28.5], [-5.14, 2.98, 28.72], [-3.45, 1.01, 28.68], [-4.47, 4.1, 39.54], [-3.61, 6.58, 39.5], [-4.48, -2.82, 39.5], [-4.9, -4.03, 37.38], [-4.04, -1.54, 37.4], [-4.06, 5.31, 37.39], [-4.47, 4.1, 35.18], [-3.61, 6.56, 35.18], [-4.47, -2.8, 35.18], [-4.98, -4.0, 32.97], [-4.21, -1.52, 32.98], [-4.21, 5.38, 33.0], [-4.47, 4.09, 30.8], [-3.52, 6.52, 30.82], [-4.39, -2.83, 30.73], [-5.1, -3.92, 28.48], [-4.31, -1.45, 28.68], [-4.3, 5.43, 28.67]], "relaxed_positions_A": [[-3.41, -1.98, 6.54], [-5.12, -2.97, 7.95], [-5.12, -0.99, 9.35], [-3.41, -1.97, 12.26], [-5.12, -2.96, 13.67], [-5.12, -0.98, 15.08], [-3.41, -1.97, 17.99], [-5.12, -2.96, 19.4], [-5.12, -0.98, 20.8], [-3.46, -1.99, 23.7], [-5.16, -3.02, 25.14], [-5.04, -1.05, 26.65], [-5.12, 0.98, 6.54], [-6.83, -0.01, 7.95], [-6.83, 1.97, 9.35], [-5.12, 0.98, 12.26], [-6.82, 0.0, 13.67], [-6.82, 1.97, 15.08], [-5.12, 0.98, 17.99], [-6.82, 0.0, 19.4], [-6.82, 1.97, 20.8], [-5.12, 0.97, 23.73], [-6.76, -0.05, 25.16], [-6.81, 1.98, 26.63], [-1.71, 0.98, 6.54], [-3.42, -0.01, 7.95], [-3.41, 1.97, 9.35], [-1.71, 0.98, 12.26], [-3.41, 0.0, 13.67], [-3.41, 1.97, 15.08], [-1.71, 0.98, 17.99], [-3.41, 0.0, 19.4], [-3.41, 1.97, 20.8], [-1.66, 1.01, 23.69], [-3.38, 0.03, 24.99], [-3.39, 1.92, 26.66], [-3.41, 3.93, 6.54], [-5.12, 2.94, 7.95], [-5.12, 4.92, 9.35], [-3.41, 3.94, 12.26], [-5.12, 2.96, 13.67], [-5.12, 4.93, 15.08], [-3.41, 3.94, 17.99], [-5.12, 2.96, 19.4], [-5.12, 4.93, 20.8], [-3.37, 3.87, 23.73], [-5.09, 2.94, 25.12], [-5.06, 4.92, 26.61], [-6.83, 3.93, 6.54], [-1.71, 8.85, 7.95], [-6.83, -3.94, 9.35], [-6.82, 3.94, 12.26], [0.0, 0.0, 13.67], [-6.82, -3.94, 15.08], [-6.82, 3.94, 17.99], [0.0, 0.0, 19.4], [-6.82, -3.94, 20.8], [-6.78, 3.92, 23.71], [-8.48, 2.92, 24.99], [-6.86, -4.03, 26.66], [-6.83, -1.98, 6.54], [-1.71, 2.94, 7.95], [-1.71, 4.92, 9.35], [-6.82, -1.97, 12.26], [-1.71, 2.96, 13.67], [-1.71, 4.93, 15.08], [-6.82, -1.97, 17.99], [-1.71, 2.96, 19.4], [-1.71, 4.93, 20.8], [-6.8, -2.0, 23.75], [-1.67, 2.98, 25.15], [-1.7, 4.99, 26.66], [-1.71, 6.89, 6.54], [-3.42, 5.9, 7.95], [-1.71, -0.99, 9.35], [-1.71, 6.9, 12.26], [-3.41, 5.91, 13.67], [-1.71, -0.98, 15.08], [-1.71, 6.9, 17.99], [-3.41, 5.91, 19.4], [-1.71, -0.98, 20.8], [-1.65, 6.81, 23.71], [-3.46, 5.86, 24.98], [-1.69, -1.02, 26.36], [-7.23, -3.19, 39.62], [-6.37, -0.71, 39.58], [-2.12, 4.66, 39.58], [-2.54, 3.45, 37.46], [-1.69, 5.94, 37.48], [-6.82, -1.98, 37.48], [-7.23, -3.2, 35.27], [-6.37, -0.73, 35.27], [-2.11, 4.68, 35.27], [-2.48, 3.43, 33.06], [-1.58, 5.87, 33.07], [-6.69, -1.99, 33.09], [-7.22, -3.19, 30.93], [-6.39, -0.68, 30.88], [-2.16, 4.67, 30.83], [-2.42, 3.4, 28.57], [-1.62, 5.85, 28.78], [-6.71, -1.99, 28.92], [-8.08, 1.24, 39.62], [-7.22, 3.72, 39.58], [-1.27, 0.23, 39.58], [-1.69, -0.98, 37.46], [-0.83, 1.51, 37.48], [-7.67, 2.45, 37.48], [-8.08, 1.23, 35.27], [-7.22, 3.7, 35.27], [-1.26, 0.25, 35.27], [-1.62, -1.01, 33.08], [-0.72, 1.44, 33.1], [-7.55, 2.45, 33.06], [-8.06, 1.23, 30.89], [-7.26, 3.74, 30.78], [-1.3, 0.26, 30.9], [-1.63, -0.99, 28.77], [-0.72, 1.43, 28.8], [-7.55, 2.42, 28.74], [-3.82, -0.24, 39.62], [-2.96, 2.24, 39.58], [-5.53, 1.7, 39.58], [-5.95, 0.5, 37.46], [-5.1, 2.98, 37.48], [-3.41, 0.97, 37.48], [-3.81, -0.24, 35.27], [-2.96, 2.22, 35.27], [-5.52, 1.73, 35.27], [-5.89, 0.49, 33.07], [-4.99, 2.92, 33.06], [-3.28, 0.96, 33.07], [-3.83, -0.23, 30.88], [-2.96, 2.25, 30.84], [-5.55, 1.72, 30.82], [-5.92, 0.47, 28.56], [-5.01, 2.94, 28.78], [-3.32, 0.99, 28.77], [-4.67, 4.19, 39.62], [-3.81, 6.68, 39.58], [-4.68, -2.73, 39.58], [-5.1, -3.93, 37.46], [-4.24, -1.45, 37.48], [-4.26, 5.4, 37.48], [-4.67, 4.19, 35.27], [-3.81, 6.65, 35.27], [-4.67, -2.71, 35.27], [-5.03, -3.96, 33.05], [-4.14, -1.52, 33.06], [-4.14, 5.38, 33.08], [-4.66, 4.17, 30.86], [-3.84, 6.67, 30.88], [-4.69, -2.73, 30.79], [-5.03, -3.93, 28.54], [-4.21, -1.46, 28.75], [-4.2, 5.42, 28.75]], "largest_force_eV_per_A": 0.075}, "notes_on_the_results": {"warnings": ["The Fermi level has reached r²SCAN's own conduction band, whose carriers hold it back, so the barriers are less sure. The edges are read just behind the relaxed atoms."]}, "run_times": ["structure search with the learned potential PET-MAD and D3 (156 atoms): 136 s on 16 vCPUs (AMD EPYC).", "r²SCAN+rVV10 potentials and edges of a bulk crystal in our DFT code (3 atoms): 9 s on 16 vCPUs (Intel Xeon).", "HSE06 band edges of a bulk crystal in our DFT code (3 atoms): 12 s on 16 vCPUs (Intel Xeon).", "r²SCAN+rVV10 relaxation of a slab in our DFT code, 3 runs (72 to 156 atoms): 25 to 564 s each on 16 vCPUs (AMD EPYC, Intel Xeon).", "r²SCAN+rVV10 single point of a slab in our DFT code, 3 runs (72 to 156 atoms): 56 to 735 s each on 16 vCPUs (AMD EPYC, Intel Xeon)."]}